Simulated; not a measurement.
{"material": "P2₁/c Sr₂B₂O₅(001) on F-43m AlP(110)", "family": "junctions of semiconductors and insulators", "design": {"substrate": "AlP", "film": "Sr2B2O5", "fit": 1}, "method": "One abrupt interface between two stoichiometric slabs in vacuum, at 0 K, with the film strained to the substrate. Indices are on the axes of each space group's standard setting. Each crystal was relaxed beforehand in r²SCAN+rVV10 in VASP. The learned potential PET-MAD ranked its faces and endings, and with D3 chose the arrangement, and but for magnetic metals and some other magnets set the film's thinning and inner displacements and each slab's far face, which DFT holds as they are. r²SCAN+rVV10 in our DFT code (PAW, 480 eV, dipole correction) relaxed up to 6 Å on each side of the interface, and the same atoms of each slab alone, for up to three pairs of endings. The values are those of the pair with the highest work of separation less the cost of its two cuts, which is the potential's less what the bare slabs gain in DFT. Band edges are those of the unstrained bulk crystals in HSE06, plus any spin–orbit shift from r²SCAN in VASP, lined up by the atoms' potentials in each slab's middle, and followed to the interface along any field there.", "check_against_measurements": {"summary": "The valence offsets were compared with published measurements on 103 pairs, whatever face was measured, and the conduction offsets on 40, many of them derived from measured gaps. They were 0.91 and 0.93 eV off (root mean square). Half of the valence offsets were within 0.38 eV, but 19 missed by over 1 eV, and the worst by 3.9 eV. Sorted afterwards, those with a face that is said to be made neutral by a partly filled plane, or with a warning of a field, did no better than predicting no change, and those with a gap of over 6 eV were about 1.2 eV off. The work and the dipole are unchecked. About a fifth of the library was added after this comparison: most of its magnets, ordered alloys and semimetals, every crystal of over 24 atoms, and those with Pr, Nd or a noble gas.", "properties": {"valence offset": {"bar": "missed, with a mean error in a change of 0.92 eV, against a bar of 0.35 and 1.76 for predicting no change", "least_change_taken_as_resolved": "0.95 eV"}, "conduction offset": {"bar": "missed, with a mean error in a change of 0.70 eV, against a bar of 0.35 and 1.42 for predicting no change", "least_change_taken_as_resolved": "0.95 eV"}}}, "known_limit": "Our DFT code often warns that a k-mesh, which is shifted off Γ, lacks the crystal's symmetry. For 107 bulk crystals with that warning, the HSE06 gaps were within 0.1 eV of VASP's. Its effect on the slabs is untested.", "warnings": ["Only those faces of Sr₂B₂O₅ that have small cells were tried, so it may have one of lower energy.", "Nothing tests how far the two crystals would react in time, or whether this interface could be grown. Other faces, endings or oxygen contents can give very different values."], "substrate": {"formula": "AlP", "space_group": "F-43m", "lattice_lengths_A": [5.464, 5.464, 5.464], "face": "(110)", "cells_in_the_ending": 1, "outer_planes_before_relaxing": "AlP, AlP at 1.9 Å", "on_the_relaxed_bare_face": "each element's outermost atom lies at a depth of 0.0 Å for P and 0.6 Å for Al", "hse06_gap_eV": 2.27, "r2scan_rvv10_gap_without_spin_orbit_coupling_eV": 1.86, "spin_orbit_coupling_included": false, "bare_ionisation_energy_eV": 6.28, "bare_electron_affinity_eV": 4.02}, "film": {"formula": "Sr2B2O5", "space_group": "P2_1/c", "lattice_lengths_A": [7.723, 5.335, 11.824], "face": "(001)", "cells_in_the_ending": 1, "outer_planes_before_relaxing": "SrO₂, SrO at 0.4 Å, B₂O at 1.0 Å, O₂ at 2.0 Å", "on_the_relaxed_bare_face": "each element's outermost atom lies at a depth of 0.0 Å for O, 0.4 Å for Sr and 0.9 Å for B", "note": "The lattice lengths are the unstrained crystal's, and the bare levels the strained film's.", "hse06_gap_eV": 6.17, "r2scan_rvv10_gap_without_spin_orbit_coupling_eV": 4.93, "spin_orbit_coupling_included": true, "bare_ionisation_energy_eV": 6.27, "bare_electron_affinity_eV": 0.1}, "fit": "1 cell of Sr₂B₂O₅(001) on 2 of AlP(110), with [010] along [001], in 42.2 Å² and 112 atoms; the film is strained by +2.4% and +0.1% in the plane and −0.5% along its normal", "values": {"valence_offset_eV": -3.88, "conduction_offset_eV": 0.02, "work_of_separation_J_per_m2": 1.66, "shortest_distance_across_A": 1.87, "interface_dipole_eV": -3.9, "alignment": "between types I and II, as the two conduction edges are nearly level"}, "standard_errors": {}, "definitions": {"valence_offset_eV": "The film's valence edge less the substrate's.", "conduction_offset_eV": "The film's conduction edge less the substrate's.", "work_of_separation_J_per_m2": "The energy to part the interface into two relaxed slabs, with the film still strained.", "shortest_distance_across_A": "The shortest distance between an atom of the substrate and one of the film.", "interface_dipole_eV": "How far joining raises the film's levels against the substrate's, from where a common vacuum level puts them."}, "search": ["the learned potential PET-MAD, with D3's dispersion, relaxed 32 placings, and has a work of separation of 1.72 J/m² for this one", "AlP ends, before relaxing and in one cell of its face, in AlP, AlP at 1.9 Å", "Sr₂B₂O₅ ends, before relaxing and in one cell of its face, in SrO₂, SrO at 0.4 Å, B₂O at 1.0 Å, O₂ at 2.0 Å"], "other_endings": [], "bonding": "shortest distance across 1.87 Å (O–Al, the film's atom first); contacts within 1.17 times their covalent radii and 0.7 Å of both atoms' shortest: O–Al 4.7 per nm² at 1.87 Å, Sr–P 4.7 per nm² at 2.87–2.88 Å", "structure": {"cell_A": [[0.0, 5.464, 0.0], [-7.727, 0.0, 0.0], [0.0, 0.0, 56.0]], "symbols": "Al P Al P Al P Al P Al P Al P Al P Al P Al P Al P Al P Al P Al P Al P Al P Al P Al P Al P Al P Al P O Sr O O Sr B B O O O O B B Sr O O Sr O O Sr O O Sr B B O O O O B B Sr O O Sr O O Sr O O Sr B B O O O O B B Sr O O Sr O O Sr O O Sr B B O O O O B B Sr O O Sr O", "substrate_atoms": 40, "positions_from_the_learned_potential_A": [[-1.94, 2.33, 8.12], [-3.87, 1.22, 7.51], [-3.86, 0.0, 9.53], [-1.93, 4.1, 9.63], [-1.93, 2.72, 11.56], [-3.86, 1.34, 11.53], [-3.86, 0.0, 13.47], [-1.93, 4.1, 13.47], [-1.93, 2.73, 15.4], [-3.86, 1.37, 15.4], [-3.86, 0.0, 17.34], [-1.93, 4.1, 17.34], [-1.93, 2.73, 19.27], [-3.86, 1.37, 19.27], [-3.86, 0.0, 21.22], [-1.93, 4.1, 21.17], [-1.93, 2.74, 23.1], [-3.86, 1.38, 23.15], [-3.85, 5.36, 25.02], [-1.92, 4.07, 24.98], [-5.8, 2.33, 8.12], [-0.0, 1.22, 7.51], [-0.0, 0.0, 9.53], [-5.8, 4.1, 9.63], [-5.79, 2.72, 11.56], [-7.73, 1.34, 11.53], [0.0, 0.0, 13.47], [-5.8, 4.1, 13.47], [-5.8, 2.73, 15.4], [0.0, 1.37, 15.4], [0.0, 0.0, 17.34], [-5.8, 4.1, 17.34], [-5.8, 2.73, 19.27], [0.0, 1.37, 19.27], [-7.72, 0.0, 21.22], [-5.79, 4.1, 21.17], [-5.8, 2.74, 23.1], [-7.73, 1.38, 23.14], [-7.72, 5.37, 25.01], [-5.78, 4.07, 24.99], [-7.28, 4.04, 48.49], [-5.17, 0.16, 48.15], [-3.21, 4.22, 48.08], [-3.38, 1.79, 48.06], [-1.31, 0.32, 47.97], [-2.96, 2.99, 47.6], [-6.83, 3.2, 47.54], [-6.94, 1.84, 47.43], [-6.08, 3.95, 46.53], [-2.09, 2.83, 46.44], [-1.3, 5.01, 45.63], [-1.38, 3.65, 45.51], [-5.29, 3.82, 45.37], [-6.96, 1.02, 44.94], [-4.84, 5.01, 44.87], [-5.08, 2.64, 44.74], [-3.03, 1.2, 44.63], [-0.86, 2.91, 44.49], [-6.97, 0.22, 42.62], [-4.83, 3.95, 42.51], [-2.73, 5.39, 42.39], [-3.05, 2.29, 42.27], [-0.9, 3.74, 42.19], [-2.59, 1.11, 41.75], [-6.44, 0.98, 41.62], [-6.58, 2.32, 41.48], [-5.64, 0.19, 40.72], [-1.87, 1.26, 40.54], [-0.92, 4.59, 39.78], [-1.07, 0.47, 39.64], [-4.91, 0.34, 39.51], [-6.6, 3.18, 39.07], [-4.45, 4.63, 38.99], [-4.78, 1.52, 38.87], [-2.67, 2.97, 38.75], [-0.54, 1.24, 38.64], [-6.65, 3.96, 36.74], [-4.45, 0.24, 36.63], [-2.42, 4.27, 36.47], [-2.62, 1.9, 36.43], [-0.54, 0.45, 36.31], [-2.22, 3.08, 35.87], [-6.09, 3.2, 35.76], [-6.16, 1.85, 35.62], [-5.32, 4.01, 34.84], [-1.48, 2.91, 34.67], [-0.63, 5.06, 33.89], [-0.71, 3.71, 33.76], [-4.58, 3.84, 33.64], [-6.25, 1.01, 33.2], [-4.17, 5.01, 33.09], [-4.38, 2.64, 33.03], [-2.34, 1.21, 32.88], [-0.14, 2.95, 32.78], [-6.05, 0.08, 30.72], [-4.14, 3.92, 30.77], [-2.1, 5.46, 30.68], [-2.25, 2.34, 30.27], [-0.22, 3.9, 30.59], [-1.85, 1.09, 29.93], [-5.73, 1.13, 29.94], [-6.11, 2.41, 30.12], [-4.9, 1.01, 28.75], [-1.09, 1.03, 28.71], [-0.47, 4.24, 28.1], [-0.55, 0.08, 27.8], [-4.38, 0.05, 27.85], [-6.33, 2.7, 27.49], [-4.32, 4.21, 28.17], [-3.93, 0.68, 26.69], [-2.51, 2.71, 27.49], [-0.08, 0.72, 26.67]], "relaxed_positions_A": [[-1.94, 2.33, 8.12], [-3.87, 1.22, 7.51], [-3.86, 0.0, 9.53], [-1.93, 4.1, 9.63], [-1.93, 2.72, 11.56], [-3.86, 1.34, 11.53], [-3.86, 0.0, 13.47], [-1.93, 4.1, 13.47], [-1.93, 2.73, 15.4], [-3.86, 1.37, 15.4], [-3.86, 0.0, 17.34], [-1.93, 4.1, 17.34], [-1.93, 2.73, 19.27], [-3.86, 1.37, 19.27], [-3.87, 0.02, 21.22], [-1.94, 4.11, 21.18], [-1.95, 2.75, 23.1], [-3.88, 1.39, 23.18], [-3.88, 5.38, 25.04], [-1.94, 4.09, 25.0], [-5.8, 2.33, 8.12], [-0.0, 1.22, 7.51], [-0.0, 0.0, 9.53], [-5.8, 4.1, 9.63], [-5.79, 2.72, 11.56], [-7.73, 1.34, 11.53], [0.0, 0.0, 13.47], [-5.8, 4.1, 13.47], [-5.8, 2.73, 15.4], [0.0, 1.37, 15.4], [0.0, 0.0, 17.34], [-5.8, 4.1, 17.34], [-5.8, 2.73, 19.27], [0.0, 1.37, 19.27], [-7.73, 0.01, 21.22], [-5.8, 4.11, 21.18], [-5.81, 2.76, 23.11], [-7.74, 1.39, 23.17], [-7.75, 5.39, 25.02], [-5.81, 4.09, 25.03], [-7.26, 4.0, 48.51], [-5.15, 0.11, 48.17], [-3.19, 4.17, 48.1], [-3.36, 1.74, 48.07], [-1.29, 0.27, 47.99], [-2.94, 2.94, 47.62], [-6.81, 3.16, 47.56], [-6.92, 1.8, 47.44], [-6.06, 3.91, 46.54], [-2.07, 2.79, 46.46], [-1.28, 4.97, 45.64], [-1.36, 3.61, 45.53], [-5.27, 3.77, 45.39], [-6.94, 0.97, 44.96], [-4.82, 4.96, 44.89], [-5.06, 2.59, 44.76], [-3.01, 1.15, 44.65], [-0.84, 2.87, 44.51], [-6.95, 0.17, 42.64], [-4.81, 3.9, 42.53], [-2.71, 5.34, 42.41], [-3.03, 2.24, 42.29], [-0.88, 3.69, 42.21], [-2.57, 1.06, 41.77], [-6.42, 0.93, 41.64], [-6.56, 2.28, 41.49], [-5.62, 0.14, 40.74], [-1.85, 1.21, 40.55], [-0.9, 4.54, 39.8], [-1.05, 0.42, 39.65], [-4.89, 0.29, 39.53], [-6.58, 3.13, 39.09], [-4.43, 4.58, 39.01], [-4.76, 1.47, 38.88], [-2.65, 2.92, 38.77], [-0.52, 1.19, 38.66], [-6.63, 3.91, 36.75], [-4.43, 0.19, 36.65], [-2.4, 4.22, 36.49], [-2.6, 1.86, 36.44], [-0.52, 0.4, 36.33], [-2.2, 3.03, 35.88], [-6.07, 3.15, 35.77], [-6.14, 1.8, 35.64], [-5.3, 3.96, 34.86], [-1.46, 2.86, 34.68], [-0.61, 5.02, 33.91], [-0.69, 3.66, 33.77], [-4.56, 3.79, 33.66], [-6.23, 0.96, 33.22], [-4.15, 4.96, 33.1], [-4.36, 2.6, 33.05], [-2.32, 1.16, 32.9], [-0.12, 2.9, 32.79], [-6.06, 0.01, 30.78], [-4.12, 3.86, 30.74], [-2.09, 5.37, 30.73], [-2.23, 2.26, 30.36], [-0.21, 3.82, 30.56], [-1.83, 1.01, 29.99], [-5.72, 1.05, 29.99], [-6.08, 2.34, 30.18], [-4.89, 0.9, 28.83], [-1.07, 0.96, 28.79], [-0.4, 4.19, 28.1], [-0.52, 0.04, 27.83], [-4.35, -0.01, 27.88], [-6.24, 2.61, 27.46], [-4.23, 4.14, 28.18], [-3.96, 0.67, 26.74], [-2.41, 2.63, 27.43], [-0.12, 0.72, 26.71]], "largest_force_eV_per_A": 0.038}, "run_times": ["structure search with the learned potential PET-MAD and D3 (112 atoms): 454 s on 16 vCPUs (AMD EPYC).", "r²SCAN+rVV10 potentials and edges of a bulk crystal in our DFT code, 2 runs (2 to 36 atoms): 8 to 12 s each on 16 vCPUs (AMD EPYC).", "HSE06 band edges of a bulk crystal in our DFT code (2 atoms): 4 s on 16 vCPUs (AMD EPYC).", "HSE06 band edges of a bulk crystal in our DFT code (36 atoms): 28 s on 60 vCPUs (AMD EPYC).", "r²SCAN+rVV10 relaxation of a slab in our DFT code, 3 runs (40 to 112 atoms): 42 to 349 s each on 16 vCPUs (AMD EPYC, Intel Xeon).", "r²SCAN+rVV10 single point of a slab in our DFT code, 3 runs (40 to 112 atoms): 14 to 133 s each on 16 vCPUs (AMD EPYC, Intel Xeon)."]}